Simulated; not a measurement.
{"material": "P6₃/mmc Ta₄AlC₃(0001) on F-43m BP(111)B", "family": "metals on semiconductors and insulators", "design": {"substrate": "BP", "film": "Ta4AlC3", "fit": 1}, "method": "One abrupt interface between two stoichiometric slabs in vacuum, at 0 K, with the film strained to the substrate. Indices are on the axes of each space group's standard setting. Each crystal was relaxed beforehand in r²SCAN+rVV10 in VASP. The learned potential PET-MAD ranked its faces and endings, and with D3 chose the arrangement, and but for magnetic metals and some other magnets set the film's thinning and inner displacements and each slab's far face, which DFT holds as they are. r²SCAN+rVV10 in our DFT code (PAW, 480 eV, dipole correction) relaxed up to 6 Å on each side of the interface, and the same atoms of each slab alone, for up to three pairs of endings. The values are those of the pair with the highest work of separation less the cost of its two cuts, which is the potential's less what the bare slabs gain in DFT. Band edges are those of the unstrained bulk crystals in HSE06, plus any spin–orbit shift from r²SCAN in VASP, lined up by the atoms' potentials in each slab's middle, and followed to the interface along any field there.", "check_against_measurements": {"summary": "The barriers were compared with published measurements on 249 pairs, whatever face was measured and with a pair's two barriers related by its measured gap, and were 0.45 eV off for electrons and 0.53 for holes (root mean square), with the largest misses on wide gaps. Their differences between two substrates under one metal beat predicting none, though for electrons only narrowly without the gaps of over 5 eV, but those between two metals on one substrate didn't: they were 0.44 eV off against 0.38, though 70% of those measured at 0.2 eV or more had the right sign. The works were compared with those of 62 pairs, mostly from liquid drops on ceramics or glass and then raised by 28% (the median by which the solid metals' calculated surface energies exceed their liquids' measured surface tensions), and were 0.76 J/m² too high on average, most of all on nitrides, SiC and diamond, and their differences were worse than predicting none (1.04 against 0.54 J/m²). The dipole is unchecked. Where two metals' barriers were calculated to differ by 0.65 eV or more, the measured difference was typically a third of that, so a ranking of metals is the calculation's, and may not hold in real contacts. The 25 electron barriers that were calculated at 0.6 eV or less, with 1.5 eV or more for holes, were 0.5 eV too low on average. About a fifth of the library was added after this comparison: most of its magnets, ordered alloys and semimetals, every crystal of over 24 atoms, and those with Pr, Nd or a noble gas. Eleven electron barriers with those metals, seven of them Cr's, were then 0.77 eV off, or 0.43 without Cr on BN, which was 2.2 eV too low. Three more were stopped unfinished.", "properties": {"electron barrier": {"bar": "missed, with an error in a change of substrate of 0.63 eV, against a bar of 0.40 and 1.31 for predicting no change", "least_change_taken_as_resolved": "0.65 eV"}, "hole barrier": {"bar": "missed, with an error in a change of substrate of 0.80 eV, against a bar of 0.40 and 1.71 for predicting no change", "least_change_taken_as_resolved": "0.8 eV"}}, "failed": {"a barrier's change between two metals on one substrate": "an error of 0.44 eV, against a bar of 0.40 and 0.38 for predicting no change", "work of separation": "an error in a change of 1.04 J/m², against a bar of 0.45 and 0.54 for predicting no change"}}, "known_limit": "Against measurements of liquid metals on crystals with a gap, this method's works of separation did worse than predicting no change. They are those of ideal, clean faces, and can be many times the measured ones, above all on diamond, SiC and nitrides. Our DFT code often warns that a k-mesh, which is shifted off Γ, lacks the crystal's symmetry. For 107 bulk crystals with that warning, the HSE06 gaps were within 0.1 eV of VASP's. Its effect on the slabs is untested.", "warnings": ["Nothing tests how far the two crystals would react in time, or whether this interface could be grown. Other faces, endings or oxygen contents can give very different values."], "caution": "Some of these results are doubtful; see the notes after them.", "substrate": {"formula": "BP", "space_group": "F-43m", "lattice_lengths_A": [4.527, 4.527, 4.527], "face": "(111)B", "cells_in_the_ending": 4, "outer_planes_before_relaxing": "B, P₄ at 2.0 Å, B₄ at 2.6 Å", "on_the_relaxed_bare_face": "each element's outermost atom lies at a depth of 0.0 Å for B and 0.6 Å for P", "hse06_gap_eV": 1.95, "r2scan_rvv10_gap_without_spin_orbit_coupling_eV": 1.38, "spin_orbit_coupling_included": false, "bare_ionisation_energy_eV": 5.72, "bare_electron_affinity_eV": 3.77}, "film": {"formula": "Ta4AlC3", "space_group": "P6_3/mmc", "lattice_lengths_A": [3.118, 3.118, 24.13], "face": "(0001)", "cells_in_the_ending": 1, "outer_planes_before_relaxing": "Ta, C at 1.2 Å, Ta at 2.5 Å", "on_the_relaxed_bare_face": "each element's outermost atom lies at a depth of 0.0 Å for Ta, 1.1 Å for C and 9.6 Å for Al", "note": "The lattice lengths are the unstrained crystal's, and the bare levels the strained film's.", "bare_work_function_eV": 4.94}, "fit": "4 cells of Ta₄AlC₃(0001) on 4 of BP(111)B, with [2-1-10] along [10-1], in 35.5 Å² and 104 atoms; the film is strained by +2.6% and +2.6% in the plane and −2.2% along its normal", "values": {"electron_barrier_eV": 1.07, "hole_barrier_eV": 0.88, "work_of_separation_J_per_m2": 4.1, "shortest_distance_across_A": 2.4, "interface_dipole_eV": 0.1}, "standard_errors": {}, "definitions": {"electron_barrier_eV": "The substrate's conduction edge less the Fermi level.", "hole_barrier_eV": "The Fermi level less the substrate's valence edge.", "work_of_separation_J_per_m2": "The energy to part the interface into two relaxed slabs, with the film still strained.", "shortest_distance_across_A": "The shortest distance between an atom of the substrate and one of the film.", "interface_dipole_eV": "How far joining raises the film's levels against the substrate's, from where a common vacuum level puts them."}, "search": ["the learned potential PET-MAD, with D3's dispersion, relaxed 64 placings of 4 pairs of endings, and has a work of separation of 4.29 J/m² for this one", "BP(111)B is made neutral by a partly filled outer plane, and ends, before relaxing and in 4 cells of its face, in B, P₄ at 2.0 Å, B₄ at 2.6 Å", "Ta₄AlC₃ ends, before relaxing and in one cell of its face, in Ta, C at 1.2 Å, Ta at 2.5 Å"], "other_endings": ["in the same DFT with BP ending in P₃, B₄ at 0.7 Å, P₄ at 2.6 Å, which ranks 0.34 J/m² behind: electron barrier 0.70 eV, hole barrier 1.25 eV, dipole −0.25 eV and work of separation 3.75 J/m², with a bare ionisation energy of 6.45 eV for BP and Ta–B nearest across (its joined cell's furthest atom, of P, moved 0.10 Å; less sure, for states deep in a bare slab's gap)", "in the same DFT with Ta₄AlC₃ ending in Al, Ta at 2.2 Å, which ranks 1.00 J/m² behind: electron barrier 1.37 eV, hole barrier 0.59 eV, dipole −0.79 eV and work of separation 3.10 J/m², with a bare work function of 4.35 eV for Ta₄AlC₃ and Al–B nearest across (its joined cell's furthest atom, of B, moved 0.85 Å; less sure, for a field in a slab, states deep in a bare slab's gap and a rearranged bare slab)"], "bonding": "shortest distance across 2.40 Å (Ta–B, the film's atom first); contacts within 1.17 times their covalent radii and 0.7 Å of both atoms' shortest: Ta–B 8.5 per nm² at 2.40 Å, Ta–P 11.3 per nm² at 2.56–2.57 Å", "structure": {"cell_A": [[6.402, 0.0, 0.0], [-3.201, 5.544, 0.0], [0.0, 0.0, 48.0]], "symbols": "B B B P P P P B B B B P P P P B B B B P P P P B B B B P P P P B B B B P P P P B B B B P P P P B B B B P P P P B B B B P P P P B B B B P P P P B Al Ta C Ta C Ta C Ta Al Ta C Ta C Ta C Ta Al Ta C Ta C Ta C Ta Al Ta C Ta C Ta C Ta", "substrate_atoms": 72, "positions_from_the_learned_potential_A": [[-1.55, 2.75, 7.34], [0.0, 0.06, 7.34], [1.55, 2.75, 7.34], [1.67, 0.9, 7.52], [-0.0, 3.78, 7.52], [4.74, 0.89, 7.52], [3.2, 3.7, 7.57], [0.0, 3.71, 9.56], [1.61, 0.92, 9.56], [3.2, 3.7, 9.61], [4.8, 0.92, 9.56], [3.2, 1.84, 10.22], [1.6, 4.63, 10.22], [0.0, 1.85, 10.2], [-1.59, 4.62, 10.22], [1.6, 4.62, 12.18], [3.2, 1.85, 12.18], [-1.6, 4.62, 12.18], [0.0, 1.85, 12.18], [-1.6, 2.77, 12.83], [-0.0, 0.0, 12.83], [1.6, 2.77, 12.83], [3.2, 0.0, 12.83], [0.0, 0.0, 14.79], [4.8, 2.77, 14.79], [3.2, 0.0, 14.79], [1.6, 2.77, 14.79], [0.0, 3.7, 15.44], [1.6, 0.92, 15.44], [3.2, 3.7, 15.44], [4.8, 0.92, 15.44], [1.6, 0.92, 17.41], [-0.0, 3.7, 17.41], [4.8, 0.92, 17.41], [3.2, 3.7, 17.41], [1.6, 4.62, 18.06], [3.2, 1.85, 18.06], [-1.6, 4.62, 18.06], [0.0, 1.85, 18.06], [3.2, 1.85, 20.02], [1.6, 4.62, 20.02], [-0.0, 1.85, 20.02], [-1.6, 4.62, 20.02], [0.0, 0.0, 20.67], [4.8, 2.77, 20.67], [3.2, 0.0, 20.67], [1.6, 2.77, 20.67], [-1.6, 2.77, 22.63], [-0.0, 0.0, 22.63], [1.6, 2.77, 22.63], [3.2, 0.0, 22.63], [1.6, 0.92, 23.29], [-0.0, 3.7, 23.29], [4.8, 0.92, 23.29], [3.2, 3.7, 23.29], [-0.0, 3.7, 25.24], [1.6, 0.92, 25.24], [3.2, 3.69, 25.25], [4.79, 0.92, 25.24], [3.2, 1.84, 25.9], [1.59, 4.62, 25.9], [-0.0, 1.85, 25.87], [-1.6, 4.62, 25.9], [1.56, 4.64, 27.85], [3.2, 1.81, 27.85], [-1.57, 4.64, 27.85], [0.0, 1.85, 27.78], [4.76, 2.79, 28.55], [3.2, 5.5, 28.55], [1.63, 2.79, 28.55], [-0.0, 5.54, 28.6], [-0.03, 1.83, 29.57], [4.79, 0.91, 40.66], [4.78, 2.77, 38.51], [-0.02, 1.84, 37.35], [4.78, 0.92, 36.08], [4.78, 2.76, 34.81], [-0.02, 1.84, 33.51], [4.77, 0.91, 32.26], [-1.56, 2.73, 31.1], [1.58, 0.91, 40.66], [1.58, 2.77, 38.51], [3.18, 1.84, 37.35], [1.58, 0.92, 36.08], [1.58, 2.76, 34.81], [3.18, 1.88, 33.49], [1.59, 0.91, 32.26], [1.52, 2.73, 31.1], [3.19, 3.69, 40.66], [3.18, 5.54, 38.51], [-1.62, 4.61, 37.35], [3.18, 3.69, 36.08], [3.18, 5.54, 34.81], [-1.65, 4.59, 33.5], [3.18, 3.69, 32.19], [-0.02, 0.06, 31.1], [-0.02, 3.69, 40.66], [-0.02, 5.54, 38.51], [1.58, 4.61, 37.35], [-0.02, 3.69, 36.08], [-0.02, 5.54, 34.8], [1.62, 4.59, 33.49], [-0.02, 3.7, 32.26], [-0.02, 5.54, 31.14]], "relaxed_positions_A": [[-1.55, 2.75, 7.34], [0.0, 0.06, 7.34], [1.55, 2.75, 7.34], [1.67, 0.9, 7.52], [-0.0, 3.78, 7.52], [4.74, 0.89, 7.52], [3.2, 3.7, 7.57], [0.0, 3.71, 9.56], [1.61, 0.92, 9.56], [3.2, 3.7, 9.61], [4.8, 0.92, 9.56], [3.2, 1.84, 10.22], [1.6, 4.63, 10.22], [0.0, 1.85, 10.2], [-1.59, 4.62, 10.22], [1.6, 4.62, 12.18], [3.2, 1.85, 12.18], [-1.6, 4.62, 12.18], [0.0, 1.85, 12.18], [-1.6, 2.77, 12.83], [0.0, 0.0, 12.83], [1.6, 2.77, 12.83], [3.2, 0.0, 12.83], [0.0, 0.0, 14.79], [4.8, 2.77, 14.79], [3.2, 0.0, 14.79], [1.6, 2.77, 14.79], [0.0, 3.7, 15.44], [1.6, 0.92, 15.44], [3.2, 3.7, 15.44], [4.8, 0.92, 15.44], [1.6, 0.92, 17.41], [0.0, 3.7, 17.41], [4.8, 0.92, 17.41], [3.2, 3.7, 17.41], [1.6, 4.62, 18.06], [3.2, 1.85, 18.06], [-1.6, 4.62, 18.06], [0.0, 1.85, 18.06], [3.2, 1.85, 20.02], [1.6, 4.62, 20.02], [0.0, 1.85, 20.02], [-1.6, 4.62, 20.02], [0.0, 0.0, 20.67], [4.8, 2.77, 20.67], [3.2, 0.0, 20.67], [1.6, 2.77, 20.67], [-1.6, 2.77, 22.63], [0.0, 0.0, 22.63], [1.6, 2.77, 22.63], [3.2, 0.0, 22.63], [1.6, 0.92, 23.29], [0.0, 3.7, 23.29], [4.8, 0.92, 23.29], [3.2, 3.7, 23.29], [0.0, 3.7, 25.25], [1.6, 0.92, 25.25], [3.2, 3.7, 25.25], [4.8, 0.92, 25.25], [3.2, 1.85, 25.91], [1.6, 4.62, 25.91], [-0.0, 1.85, 25.89], [-1.6, 4.62, 25.91], [1.57, 4.64, 27.86], [3.2, 1.81, 27.87], [-1.57, 4.64, 27.86], [0.0, 1.85, 27.82], [4.75, 2.8, 28.6], [3.2, 5.48, 28.6], [1.66, 2.8, 28.6], [0.0, 5.54, 28.61], [-0.0, 1.85, 29.6], [4.8, 0.92, 40.79], [4.8, 2.78, 38.64], [-0.0, 1.85, 37.48], [4.8, 0.92, 36.21], [4.8, 2.77, 34.92], [-0.0, 1.85, 33.6], [4.79, 0.92, 32.34], [-1.57, 2.75, 31.16], [1.6, 0.92, 40.79], [1.6, 2.78, 38.64], [3.2, 1.85, 37.48], [1.6, 0.92, 36.21], [1.6, 2.77, 34.92], [3.2, 1.85, 33.58], [1.61, 0.92, 32.34], [1.57, 2.75, 31.16], [3.2, 3.69, 40.79], [3.2, 5.55, 38.64], [-1.6, 4.62, 37.48], [3.2, 3.7, 36.21], [3.2, 5.54, 34.92], [-1.61, 4.62, 33.58], [3.2, 3.7, 32.33], [-0.0, 0.03, 31.16], [0.0, 3.69, 40.79], [-0.0, 5.55, 38.64], [1.6, 4.62, 37.48], [-0.0, 3.7, 36.21], [-0.0, 5.54, 34.91], [1.6, 4.62, 33.59], [-0.0, 3.7, 32.34], [-0.0, 5.54, 31.18]], "largest_force_eV_per_A": 0.03}, "notes_on_the_results": {"warnings": ["The slab of BP carries a field, by which its levels are put 0.23 eV higher at the interface than in its middle. The values are less sure for that.", "Alone, the slab of BP has states deep in its gap, as a face that isn't fully reconstructed does. Its bare levels, the dipole and the work may therefore be far from a real surface's, and so may the line-up where the crystals hardly bond.", "The joined cell has rearranged, moving an atom of B in BP by 2.1 Å, and another search could end elsewhere.", "Alone, the slab of BP has rearranged, moving an atom of B by 2.2 Å. Its bare levels are that slab's, and the work is measured against it."]}, "run_times": ["structure search with the learned potential PET-MAD and D3 (104 atoms): 506 s on 16 vCPUs (AMD EPYC).", "r²SCAN+rVV10 potentials and edges of a bulk crystal in our DFT code (2 atoms): 6 s on 16 vCPUs (Intel Xeon).", "HSE06 band edges of a bulk crystal in our DFT code (2 atoms): 7 s on 16 vCPUs (Intel Xeon).", "r²SCAN+rVV10 relaxation of a slab in our DFT code, 7 runs (32 to 104 atoms): 45 to 872 s each on 16 vCPUs (AMD EPYC, Intel Xeon).", "r²SCAN+rVV10 single point of a slab in our DFT code, 7 runs (32 to 104 atoms): 18 to 135 s each on 16 vCPUs (AMD EPYC, Intel Xeon)."]}